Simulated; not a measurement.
{"formula": "Hf4Al3C6", "space_group": "P6_3/mmc", "property": "Bader charges", "method": {"name": "r²SCAN, with Bader's analysis of the density", "program": "our DFT code", "known_error": "In our tests on over 100 crystals, our DFT code's and VASP's mean charges of an element differed by 0.01 e in the median, and by about 0.3 e at most, in perchlorates, where our DFT code's match a calculation with all the electrons."}, "notes": ["Sites are numbered by element in the order of the structure's list, and are given only where an element's atoms differ by 0.05 e or more.", "A Bader charge is not an oxidation state: in a salt it's usually smaller, and in an alloy it also counts how the atoms share the space.", "Our own script averages the atoms' charges, and gives any maximum of the density on a bond between two like atoms of a non-metal or metalloid to those atoms.", "Electrons between the atoms, as in an electride, count as an atom's unless the density has a maximum there.", "The values leave out spin–orbit coupling."], "structure": {"cell": {"a": 3.315, "c": 32.724}, "sites": [["Hf", "4e", 0, 0, 0.1195], ["Hf", "4f", "1/3", "2/3", 0.0397], ["Al", "2c", "1/3", "2/3", 0.25], ["Al", "4f", "1/3", "2/3", 0.6884], ["C", "2a", 0, 0, 0], ["C", "2d", "1/3", "2/3", 0.75], ["C", "4f", "1/3", "2/3", 0.167], ["C", "4f", "1/3", "2/3", 0.5825]], "relaxed_in": "r²SCAN", "starting_structure": "a guess, made by putting other elements into another crystal's structure, and relaxing or resizing it with learned potentials"}, "values": {"mean_charges_e": {"Hf": 2.04, "Al": 2.38, "C": -2.55}, "charges_of_unlike_sites_e": {"C1": -2.13, "C2": -3.24, "C3": -2.82, "C4": -2.14}, "mean_basin_volumes_Å3": {"Hf": 11.3, "Al": 4.1, "C": 16.4}}, "ground_state": {"method": "r²SCAN", "program": "our DFT code", "energy_above_hull_meV_per_atom": 0, "magnetic_order": "none"}, "run_times": {"this_property": ["Our DFT code, r²SCAN single point with Bader charges (26 atoms, 450 k-points): 24 s on 16 vCPUs (AMD EPYC)."]}}